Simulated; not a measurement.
{"formula": "RaZrSi3O9", "space_group": "P-6c2", "property": "orbital make-up of the electronic states", "method": {"name": "r²SCAN, with Löwdin's projections of the states", "program": "our DFT code", "known_error": "In our tests on 61 crystals, our DFT code and VASP agreed within 0.05 eV on a centre and 1 point on a share nine times in ten, but another choice of orbitals often changes a share by 10 to 60% of itself, and typically moves a centre by 0.1 eV, or by 0.3 for an early metal's d and 0.7 for a metal's p."}, "notes": ["Our DFT code projects the states on free atoms' orbitals, made orthogonal by Löwdin's method, and our own script averages over energy, so counts and shares are approximate.", "A shell's centre is the mean energy of the middle 80% of its filled states, over all its element's atoms, and its marks are the means around their 10% and 90% points. Its count includes its share of the bonds, so a formally empty shell has one too.", "What a shell has below the lowest energy that is counted, as in the 2s bands of N, O and F, is left out, so its count can be short.", "Energies are from the valence-band top, and states are counted down to −12 eV. A shell may have gaps between its marks, so its centre is a mean and needn't be a level. Weight in a distant band can pull a mark far out, and the centre too.", "The shares of the highest filled and the lowest empty state are means over any states that are degenerate with them. Those within 0.3 eV can differ, since a flatter band nearby can outweigh that state.", "The rest of the states lies in shells that aren't named, such as most elements' outer s, or in no orbital, as between the atoms. At the lowest empty state it is so large that the named shells are a poor description. Most metals' empty p shells aren't projected on, so their neighbours' counts and shares take in part of that weight.", "The empty d shell of Ra is projected on for the shares, and not for the counts.", "The d shell of Ra is wide enough to take in part of the neighbours' states, so its weight in the filled states can be too high.", "The values leave out spin–orbit coupling.", "The remaining notes are on the crystal's structure and ground state.", "Nearly all the compounds of Ra from which the hull is built are copies of like elements' compounds, so a missing competing phase is likelier than usual.", "The gap in r²SCAN is typically 20 to 30% too narrow, by our tests."], "values": {"filled_shells": {"Zr 4d": {"electrons_per_atom": 1.7, "centre_eV": -3.24, "lower_mark_eV": -5.3, "upper_mark_eV": -1.4}, "Si 3p": {"electrons_per_atom": 0.9, "centre_eV": -4.27, "lower_mark_eV": -6.6, "upper_mark_eV": -1.9}, "O 2p": {"electrons_per_atom": 5.1, "centre_eV": -2.48, "lower_mark_eV": -5.7, "upper_mark_eV": -0.6}}, "shares_within_0.3_eV_of_the_valence_band_top_percent": {"O 2p": 97, "Ra 6d": 1, "the rest": 1}, "shares_within_0.3_eV_of_the_conduction_band_bottom_percent": {"Zr 4d": 39, "Ra 6d": 30, "O 2p": 6, "Si 3p": 3, "the rest": 22}, "shares_of_the_highest_filled_state_percent": {"O 2p": 99, "the rest": 1}, "shares_of_the_lowest_empty_state_percent": {"Ra 6d": 15, "Zr 4d": 2, "Si 3p": 2, "O 2p": 1, "the rest": 79}}, "structure": {"cell": {"a": 6.856, "c": 10.067}, "sites": [["Ra", "2a", 0, 0, 0], ["Zr", "2c", "1/3", "2/3", 0], ["Si", "6k", 0.4489, 0.0544, 0.25], ["O", "6k", 0.422, 0.2802, 0.25], ["O", "12l", 0.0852, 0.4131, 0.1175]], "relaxed_in": "r²SCAN", "starting_structure": "a guess, made by putting other elements into another crystal's structure, with its cell estimated from like compounds, by learned potentials and a fit to DFT's volumes"}, "ground_state": {"method": "r²SCAN", "program": "our DFT code", "energy_above_hull_meV_per_atom": 0, "magnetic_order": "none"}, "run_times": {"this_property": ["Our DFT code, r²SCAN single point with density of states, 2 runs (28 atoms, 75 k-points, 600-point k-mesh for the density of states): 31 to 49 s each on 16 vCPUs.", "Of these, the runs added for the analysis of the shells (methods run: r²SCAN) used 13 vCPU-minutes.", "Of these, the runs added for the analysis of the band edges (methods run: r²SCAN) used 8.3 vCPU-minutes.", "A calculation may also rest on runs that weren't added for it."]}}